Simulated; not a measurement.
{"formula": "Ba3PtAl10O20", "space_group": "C2/m", "property": "effective masses", "method": {"name": "r²SCAN without spin–orbit coupling or phonons, as the bare bands' conductivity masses, averaged over each edge's carriers at 300 K", "program": "The DFT code and BoltzTraP2 26.3.1"}, "notes": ["A carrier's mass is the harmonic mean over directions.", "The distance to the next band is the least at one k-point, among the states within 0.1 eV of the edge.", "A density-of-states mass gives the effective density of states at 300 K, and can lie under the conductivity mass where a band isn't parabolic.", "Spin–orbit coupling on its heavy atoms can change the masses markedly.", "Values are capped at 50 mₑ. A heavier mass is only rough, and the interpolation's noise can make it far too light.", "Coordinates of k are in the reciprocal axes of the conventional cell.", "The remaining notes are on the crystal's structure and ground state.", "In our tests on compounds of Rh, Ir, Pd, Pt or Au with oxygen or a halogen, the gap in r²SCAN was typically 30 to 50% narrower than HSE06's, which may itself be too wide."], "caution": "Some of these results are doubtful; see the notes after them.", "structure": {"cell": {"a": 15.602, "b": 11.342, "c": 5.053, "beta": 108.05}, "sites": [["Ba", "2a", 0, 0, 0], ["Ba", "4i", 0.2771, 0, 0.2565], ["Pt", "2b", 0, 0.5, 0], ["Al", "4h", 0, 0.3642, 0.5], ["Al", "8j", 0.1358, 0.2862, 0.1639], ["Al", "8j", 0.1471, 0.1399, 0.6602], ["O", "4i", 0.1068, 0, 0.5323], ["O", "4i", 0.4361, 0, 0.5933], ["O", "8j", 0.0702, 0.3741, 0.8804], ["O", "8j", 0.0856, 0.2549, 0.4328], ["O", "8j", 0.1382, 0.1515, 0.9976], ["O", "8j", 0.2385, 0.3562, 0.3082]], "relaxed_in": "r²SCAN", "starting_structure": "a guess, made by putting other elements into another crystal's structure, and relaxing or resizing it with learned potentials"}, "values": {"electron_mass_mₑ": "over 50", "electron_masses_by_direction_mₑ": {"at 3° from a": 48, "along b": "over 50", "at 3° from the normal to the ab plane": "over 50"}, "electron_density_of_states_mass_mₑ": 20, "effective_density_of_conduction_states_at_300_K_per_cm3": 2.2e+21, "conduction_bottom_at": "zone-boundary point k = (1, 0, −0.5)", "distance_to_the_next_conduction_band_eV": 0.16, "hole_mass_mₑ": 3.2, "hole_masses_by_direction_mₑ": {"along c": 1.1, "normal to the bc plane": 30, "along b": "over 50"}, "hole_density_of_states_mass_mₑ": 5.0, "effective_density_of_valence_states_at_300_K_per_cm3": 2.8e+20, "valence_top_at": "zone-boundary point k = (0, 0, 0.5)", "distance_to_the_next_valence_band_eV": 0.32}, "ground_state": {"method": "r²SCAN", "program": "dft", "energy_above_hull_meV_per_atom": 0, "magnetic_order": "none"}, "notes_on_the_results": {"notes": ["Electrons, whose edge lies at the zone-boundary point k = (1, 0, −0.5): 48.1 mₑ at 3° from a, 75 along b and 190 at 3° from the normal to the ab plane, with a harmonic mean of 76. Their density-of-states mass, with all bands and valleys, is 20.0 mₑ. At the edge's own wavevector, the next band lies 0.28 eV higher. Among the states within 0.1 eV of the edge, that vertical distance falls to about 0.16 eV.", "Holes, whose edge lies at the zone-boundary point k = (0, 0, 0.5): 1.13 mₑ along c, 30.2 normal to the bc plane and 51 along b, with a harmonic mean of 3.20. Their density-of-states mass, with all bands and valleys, is 4.95 mₑ. At the edge's own wavevector, the next band lies 0.49 eV lower. Among the states within 0.1 eV of the edge, that vertical distance falls to about 0.32 eV."], "on_the_method": {"known_error": "We have no test on bands as narrow as its electrons' and holes', whose masses depend strongly on the functional, and whose real carriers often hop as small polarons."}}, "run_times": {"this_property": ["r²SCAN single point with band energies, 5 runs (34 atoms, 24 k-points): from 12 s (bands at 24 k-points) to 42 s (bands at 320 k-points) on 16 vCPUs (AMD EPYC), summing to 2.4 min.", "BoltzTraP2, band interpolation and Boltzmann transport (34 atoms, 4 bands, 252 irreducible k-points): 3 s on 4 vCPUs (AMD EPYC).", "Together these used 38 vCPU-minutes."]}}